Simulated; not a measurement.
{"material": "amorphous Ge₃₆Si₉Te₂₈.₆Se₂₆.₄", "family": "chalcogenide glasses", "design": {"Ge": 36, "As": 0, "Sb": 0, "Si": 9, "Ga": 0, "chalcogens": {"Te": 52, "Se": 48}}, "nominal_atomic_percent": {"Ge": 36, "Si": 9, "Te": 28.6, "Se": 26.4}, "method": "One small cell of this glass, which a learned potential quenched from the melt. r²SCAN-D3 in the DFT code relaxed the atoms without spin, in a cell whose volume the potential had set, and HSE06 was run on the result. A gap lies between a cell's highest filled and lowest empty levels at Γ. The gap without tail states leaves about four orbitals per hundred atoms out of each band. The formation energy is from the elements' crystals, with no correction. The quench is many orders of magnitude faster than any real melt's, and the glass has no hydrogen or pores, so a deposited film may be denser or lighter. This composition may crystallise or unmix when it is really melted. In tests r²SCAN-D3 lowered the potential's resting cells by 20 to 75 meV/atom, so the potential's structures are approximate.", "check_against_measurements": "None of these values has been checked against measurements.", "atoms_in_the_cell": {"Ge": 29, "Se": 21, "Si": 7, "Te": 23}, "shows_crystalline_order": false, "formation_energy_ev_per_atom": -0.091, "r2scan_gap_ev": 1.11, "r2scan_gap_without_tail_states_ev": 1.504, "hse06_gap_ev": 1.408, "hse06_gap_without_tail_states_ev": 1.853, "relaxation": {"converged": true, "steps": 26, "energy_change_ev": -2.284, "largest_force_left_ev_per_angstrom": 0.064}, "structure_from_the_learned_potential": {"cubic_cell_side_angstrom": 13.477, "positions_angstrom": {"Ge": [[0.728, 12.123, 7.321], [12.66, 1.505, 1.964], [7.343, 9.261, 8.361], [6.314, 7.539, 1.392], [1.482, 4.009, 10.808], [10.944, 3.754, 6.357], [2.664, 8.187, 6.945], [1.586, 0.194, 11.209], [1.252, 9.985, 3.954], [10.099, 7.691, 5.292], [8.41, 7.608, 13.239], [9.879, 12.37, 10.864], [2.877, 10.22, 0.641], [6.654, 11.015, 13.264], [12.881, 7.953, 9.287], [6.44, 1.591, 5.421], [5.955, 12.663, 2.075], [3.782, 12.474, 5.127], [7.235, 3.34, 3.461], [5.069, 6.974, 10.98], [5.074, 2.648, 11.129], [12.636, 6.868, 5.281], [0.635, 7.387, 12.648], [2.399, 10.161, 10.084], [4.072, 1.414, 8.256], [8.206, 1.961, 0.187], [6.618, 12.571, 9.07], [2.338, 6.537, 3.238], [4.417, 4.596, 0.913]], "Se": [[10.237, 1.316, 10.27], [9.266, 3.828, 1.873], [12.762, 5.471, 8.716], [9.276, 0.217, 1.588], [12.943, 13.051, 3.399], [1.129, 2.909, 2.445], [0.215, 2.116, 6.097], [8.831, 5.15, 6.097], [1.62, 5.307, 5.385], [6.489, 9.442, 2.944], [11.763, 4.628, 4.081], [11.801, 12.636, 6.918], [3.304, 8.585, 4.472], [9.421, 7.116, 2.943], [1.809, 7.784, 10.337], [12.124, 3.937, 12.325], [8.901, 11.835, 8.589], [9.684, 8.189, 8.219], [10.045, 1.597, 4.924], [11.633, 7.446, 11.553], [0.353, 1.932, 9.668]], "Si": [[12.162, 0.613, 5.251], [10.344, 1.942, 2.611], [0.341, 3.675, 4.41], [8.581, 6.206, 8.12], [11.495, 5.357, 10.593], [12.167, 1.879, 11.27], [8.772, 9.283, 2.8]], "Te": [[3.84, 11.422, 11.925], [3.775, 1.768, 5.49], [9.107, 4.706, 10.06], [6.277, 4.86, 12.395], [9.389, 10.121, 0.491], [5.746, 5.59, 3.215], [3.267, 12.515, 2.372], [2.832, 2.454, 12.684], [13.364, 7.839, 2.853], [5.813, 1.937, 1.603], [7.058, 8.873, 11.214], [3.891, 10.428, 7.947], [6.862, 1.711, 8.092], [6.104, 6.722, 8.109], [9.961, 10.338, 4.708], [3.721, 4.012, 9.126], [3.877, 7.583, 0.242], [0.332, 9.971, 13.385], [7.315, 13.149, 11.729], [0.082, 11.419, 9.912], [6.56, 12.455, 4.789], [12.889, 0.202, 13.04], [0.228, 9.471, 6.491]]}}, "structure_relaxed_by_dft": {"cubic_cell_side_angstrom": 13.477, "positions_angstrom": {"Ge": [[0.635, 12.123, 7.312], [12.648, 1.463, 1.97], [7.67, 9.495, 8.419], [6.275, 7.619, 1.035], [1.567, 4.056, 10.993], [10.969, 3.791, 6.335], [2.571, 8.18, 7.015], [2.323, 0.39, 10.429], [1.282, 9.86, 4.122], [10.4, 7.491, 4.847], [8.544, 7.677, 12.923], [9.882, 12.352, 11.017], [2.985, 10.428, 0.801], [6.578, 10.828, 13.351], [12.812, 8.296, 9.587], [6.278, 1.326, 5.421], [5.944, 12.597, 2.165], [3.484, 12.076, 4.977], [7.396, 3.472, 3.42], [5.121, 6.71, 10.541], [5.005, 2.696, 10.891], [12.784, 6.783, 5.428], [0.791, 7.613, 12.81], [2.401, 10.373, 10.142], [3.908, 1.493, 8.285], [8.111, 1.943, 0.152], [6.417, 12.527, 9.394], [2.492, 6.513, 3.274], [4.173, 4.793, 0.488]], "Se": [[10.356, 1.206, 10.252], [9.391, 3.815, 1.759], [12.913, 5.786, 8.992], [9.271, 0.172, 1.589], [12.805, 12.984, 3.398], [1.074, 2.889, 2.345], [0.141, 2.098, 6.086], [9.049, 5.564, 5.963], [2.091, 4.961, 5.315], [6.304, 9.219, 2.879], [11.934, 4.656, 4.175], [11.683, 12.715, 6.983], [3.389, 8.526, 4.598], [9.469, 7.08, 2.635], [1.815, 8.048, 10.391], [12.031, 3.96, 12.448], [8.744, 11.813, 8.764], [9.872, 8.319, 8.35], [10.049, 1.66, 4.883], [11.618, 7.494, 11.965], [0.301, 2.245, 9.758]], "Si": [[12.107, 0.567, 5.272], [10.326, 1.912, 2.526], [0.533, 3.635, 4.419], [8.734, 6.365, 8.145], [11.546, 5.512, 10.776], [12.178, 1.917, 11.377], [8.579, 9.17, 2.793]], "Te": [[3.755, 11.73, 11.924], [3.535, 1.319, 5.569], [9.29, 4.743, 9.976], [6.257, 4.755, 12.195], [9.253, 10.137, 0.513], [5.719, 5.528, 2.681], [3.184, 12.798, 2.255], [2.902, 2.167, 12.537], [13.402, 7.729, 3.004], [5.843, 1.854, 1.81], [6.873, 8.897, 11.076], [3.823, 10.446, 7.95], [6.631, 1.534, 8.205], [6.246, 6.397, 8.033], [9.481, 9.952, 4.989], [3.503, 4.102, 8.988], [3.752, 7.519, 0.163], [0.4, 10.111, 0.17], [7.319, 13.065, 11.956], [0.114, 11.679, 9.967], [6.314, 12.149, 4.877], [12.942, 0.25, 13.159], [0.121, 9.485, 6.682]]}}, "run_times": ["a learned potential's quench at 0.5 K/ps in LAMMPS, 4 melts to a run, 4 runs (399 to 401 atoms): 5,424 to 5,982 s each on 4 vCPUs (AMD EPYC).", "a learned potential's quench of 6 small cells in LAMMPS (80 atoms): 209 s on 4 vCPUs (AMD EPYC).", "r²SCAN-D3 relaxation, 6 runs (78 to 81 atoms): 91 to 453 s each on 16 vCPUs (AMD EPYC, Intel Xeon).", "r²SCAN-D3 single point, 6 runs (78 to 81 atoms): 9 to 19 s each on 16 vCPUs (AMD EPYC, Intel Xeon).", "HSE06 single point, 6 runs (78 to 81 atoms): 24 to 54 s each on 16 vCPUs (AMD EPYC, Intel Xeon)."]}